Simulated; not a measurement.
{"formula": "YRh2In5", "space_group": "Immm", "property": "Bader charges", "method": {"name": "r²SCAN, with Bader's analysis of the density", "program": "our DFT code", "known_error": "In our tests on over 100 crystals, our DFT code's and VASP's mean charges of an element differed by 0.01 e in the median, and by about 0.3 e at most, in perchlorates, where our DFT code's match a calculation with all the electrons."}, "notes": ["A Bader charge is not an oxidation state: in a salt it's usually smaller, and in an alloy it also counts how the atoms share the space.", "Our own script averages the atoms' charges, and gives any maximum of the density on a bond between two like atoms of a non-metal or metalloid to those atoms.", "Electrons between the atoms, as in an electride, count as an atom's unless the density has a maximum there."], "structure": {"cell": {"a": 4.003, "b": 8.349, "c": 10.352}, "sites": [["Y", "2a", 0, 0, 0], ["Rh", "4j", 0.5, 0, 0.2411], ["In", "2d", 0.5, 0, 0.5], ["In", "8l", 0, 0.1973, 0.3477]], "relaxed_in": "r²SCAN", "starting_structure": "a guess, made by putting other elements into a known structure and scaling its cell"}, "values": {"mean_charges_e": {"Y": 1.75, "Rh": -1.23, "In": 0.14}, "mean_basin_volumes_Å3": {"Y": 18.5, "Rh": 23.4, "In": 21.5}}, "ground_state": {"method": "r²SCAN", "program": "our DFT code", "energy_above_hull_meV_per_atom": 114, "magnetic_order": "none"}, "run_times": {"this_property": ["Our DFT code, r²SCAN single point with Bader charges (8 atoms, 576 k-points): 30 s on 4 vCPUs (AMD EPYC)."]}}